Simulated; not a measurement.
{"series": "Adsorption of water and the alcohols, ROH, on hydroxylated bixbyite In₂O₃(111), with 3.4 bridging OH per nm²", "what_changes": "the group R", "about": "These values are gathered from the members' own records, and the series may have further members that aren't given here. A pair of members is compared in the methods that have both. The methods disagree on it if two put it in opposite orders, each by more than any stated margin, and it's otherwise too close to tell if one is within that margin. Signs are counted likewise. A percentage is null where the mean size is within the margin. Agreement between methods doesn't show that they're right.", "quantities": [{"quantity": "adsorption energy, in eV", "methods_and_checks": ["Plane-wave PAW DFT, with one adsorbate in a periodic slab's cell. A learned potential proposed the poses, r²SCAN+rVV10 relaxed the best, and the other functionals took its lowest structure, which they relaxed again on metals and left as it was elsewhere, so another form may be lower in them. Each value is for the lowest structure found in which the adsorbate stays whole, counted from the clean slab and the free adsorbate, and is negative for binding. A member that reacted in every start, or in effect in its lowest structure, is missing. Reactions weren't searched for and no barrier was calculated, so a member with no remark on a lower product may be only metastable too. Members can also differ in their cell, as each one's coverage shows, and unlike surfaces in their slab's thickness and in how fully they're ended."], "members": [{"member": "H2O", "note": "0.6 per nm²; O bonded to the surface's In at 2.26 Å, hydrogen-bonded; its class is unchecked against measurements", "r²SCAN+rVV10": -1.15, "rev-vdW-DF2": -0.98, "RPBE-D3": -0.84, "HSE06-D3": -1.07, "ωB97M-V": -1.07}, {"member": "MeOH", "note": "0.6 per nm²; O bonded to the surface's In at 2.26 Å, hydrogen-bonded; its class is unchecked against measurements", "r²SCAN+rVV10": -1.21, "rev-vdW-DF2": -1.04, "RPBE-D3": -0.9, "HSE06-D3": -1.15, "ωB97M-V": -1.15}, {"member": "EtOH", "note": "0.6 per nm²; O bonded to the surface's In at 2.26 Å, hydrogen-bonded; its class is unchecked against measurements", "r²SCAN+rVV10": -1.3, "rev-vdW-DF2": -1.1, "RPBE-D3": -0.99, "HSE06-D3": -1.26, "ωB97M-V": -1.24}, {"member": "iPrOH", "note": "0.6 per nm²; O bonded to the surface's In at 2.28 Å, hydrogen-bonded; its class is unchecked against measurements", "r²SCAN+rVV10": -1.32, "rev-vdW-DF2": -1.1, "RPBE-D3": -1.0, "HSE06-D3": -1.28, "ωB97M-V": -1.28}], "agreement": {"margin": 0.05, "all methods": {"on_each_member's_sign": {"agree": 4, "disagree": 0}, "on_each_pair's_order": {"agree": 5, "disagree": 0, "too_close_to_tell": 1}}, "rev-vdW-DF2 against r²SCAN+rVV10": {"on_each_member's_sign": {"agree": 4, "disagree": 0}, "on_each_pair's_order": {"agree": 5, "disagree": 0, "too_close_to_tell": 1}, "mean_difference": 0.19, "mean_absolute_difference_as_percent_of_the_mean_size": 15.3, "mean_absolute_difference_in_changes_between_members_as_percent_of_their_mean_size": 30.0}, "RPBE-D3 against r²SCAN+rVV10": {"on_each_member's_sign": {"agree": 4, "disagree": 0}, "on_each_pair's_order": {"agree": 5, "disagree": 0, "too_close_to_tell": 1}, "mean_difference": 0.312, "mean_absolute_difference_as_percent_of_the_mean_size": 25.1, "mean_absolute_difference_in_changes_between_members_as_percent_of_their_mean_size": 5.0}, "HSE06-D3 against r²SCAN+rVV10": {"on_each_member's_sign": {"agree": 4, "disagree": 0}, "on_each_pair's_order": {"agree": 5, "disagree": 0, "too_close_to_tell": 1}, "mean_difference": 0.055, "mean_absolute_difference_as_percent_of_the_mean_size": 4.4, "mean_absolute_difference_in_changes_between_members_as_percent_of_their_mean_size": 23.3}, "ωB97M-V against r²SCAN+rVV10": {"on_each_member's_sign": {"agree": 4, "disagree": 0}, "on_each_pair's_order": {"agree": 5, "disagree": 0, "too_close_to_tell": 1}, "mean_difference": 0.06, "mean_absolute_difference_as_percent_of_the_mean_size": 4.8, "mean_absolute_difference_in_changes_between_members_as_percent_of_their_mean_size": 20.0}}}]}